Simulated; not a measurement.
{"material": "P-4m2 Ga₂AsP(100) [zincblende (110)] on Pn-3m SiC₂N₄(110)", "family": "junctions of semiconductors and insulators", "design": {"substrate": "SiC2N4", "film": "Ga2AsP", "fit": 1}, "method": "Our DFT code. r²SCAN+rVV10 with PAW at 480 eV and a dipole correction, on two stoichiometric slabs that meet at one interface, in vacuum. A metal's slab is about 12 Å thick, and another's about 18 to 22 Å, or less in the densest crystals. The learned potential PET-MAD, with D3, thins the strained film, relaxes each slab's far face, and searches the placings of a few stored endings. It moves a magnetic metal, and some other magnets, only as a whole, and those thin as a usual metal does. For up to three pairs of endings, DFT then relaxes up to 6 Å on each side of the interface, with the rest of the film rigid, and the same atoms of each slab alone. The values are those of the pair with the highest work of separation less the cost of its two cuts, which is the potential's less what the bare slabs gain in DFT. Band edges are the unstrained bulk crystals' in HSE06, plus spin–orbit shifts from r²SCAN in VASP where an element is as heavy as Cu (in a magnet, only with Se, Br, Te or I). They are lined up by the atoms' potentials in each slab's middle, and followed to the interface along any field there. Where a metal's carriers enter r²SCAN's own bands, they are read just behind the relaxed atoms. The crystals were relaxed once beforehand in VASP's r²SCAN+rVV10, and PET-MAD ranked their faces.", "check_against_measurements": {"summary": "The valence offsets were compared with published measurements on 103 pairs, whatever face was measured, and the conduction offsets on 40, many of them derived from measured gaps. They were 0.91 and 0.93 eV off (root mean square). Half of the valence offsets were within 0.38 eV, but 19 missed by over 1 eV, and the worst by 3.9 eV. Sorted afterwards, those with a face that is said to be made neutral by a partly filled plane, or with a warning of a field, did no better than predicting no change, and those with a gap of over 6 eV were about 1.2 eV off. The work and the dipole are unchecked. About a fifth of the library was added after this comparison: most of its magnets, ordered alloys and semimetals, every crystal of over 24 atoms, and those with Pr, Nd or a noble gas.", "properties": {"valence offset": {"bar": "missed, with a mean error in a change of 0.92 eV, against a bar of 0.35 and 1.76 for predicting no change", "least_change_taken_as_resolved": "0.95 eV"}, "conduction offset": {"bar": "missed, with a mean error in a change of 0.70 eV, against a bar of 0.35 and 1.42 for predicting no change", "least_change_taken_as_resolved": "0.95 eV"}}}, "no_result": "In the learned potential PET-MAD the two crystals' atoms mix at once, so the search found no abrupt interface.", "run_times": ["r²SCAN+rVV10 potentials and edges of a bulk crystal in our DFT code, 2 runs (4 to 14 atoms): 5 to 7 s each on 16 vCPUs (AMD EPYC, Intel Xeon).", "HSE06 band edges of a bulk crystal in our DFT code, 2 runs (4 to 14 atoms): 6 to 7 s each on 16 vCPUs (AMD EPYC)."]}